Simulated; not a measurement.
{"formula": "AgOsOCl4", "space_group": "P-1", "property": "magnetic ground state among collinear orders", "method": {"name": "r²SCAN+rVV10", "program": "dft", "known_error": "On oxides and halides that come out as metals without a U in our tests, it told rightly whether a magnet has a net moment or is an antiferromagnet in 25 of 44, and gave moments to 32 of 38 that have no magnetic order. Its competing phases and elements may have used any of our builds. Put on one zero, their energies agreed within 0.13 meV per atom in nine of ten, but about one magnetic run in fifty ended in another state."}, "notes": ["The moments are spins alone, and a site's is that within a sphere whose radius is about 0.4 of its atom's shortest bond.", "A label such as Os2 counts that element's sites, in the structure's order.", "The values with spin–orbit coupling rest on a further run, with no atom moved and the spins started along c. All the others leave it out.", "Without a U, r²SCAN+rVV10 can turn an insulating oxide or halide with moments into a metal.", "r²SCAN+rVV10 can give a metal moments that are too large, or that the real one lacks, and can choose the wrong order."], "caution": "Some of these results are doubtful; see the notes after them.", "structure": {"cell": {"a": 6.696, "b": 7.177, "c": 7.275, "alpha": 70.16, "beta": 82.73, "gamma": 68.55}, "sites": [["Ag", "2i", 0.4358, 0.1853, 0.1957], ["Os", "1a", 0, 0, 0], ["Os", "1b", 0, 0, 0.5], ["O", "2i", 0.0015, 0.9959, 0.2504], ["Cl", "2i", 0.0757, 0.3125, 0.3771], ["Cl", "2i", 0.2467, 0.1814, 0.9061], ["Cl", "2i", 0.2921, 0.6796, 0.0664], ["Cl", "2i", 0.3723, 0.8064, 0.5192]], "relaxed_in": "r²SCAN+rVV10", "starting_structure": "a guess, made by putting other elements into another crystal's structure, and relaxing or resizing it with learned potentials"}, "values": {"magnetic_order": "ferromagnetic", "kind_of_order_is_decided_in_this_method": false, "net_moment_μB_per_formula_unit": 0.59, "magnetisation_T": 0.045, "site_moments_μB": {"Ag": 0.11, "Os2": 0.19, "Os1": 0.07, "Cl4": 0.05, "Cl3": 0.03, "Cl1": 0.06, "Cl2": 0.05}, "spin_polarisation_at_fermi_level_percent": -23, "with_spin_orbit": {"net_spin_moment_μB_per_formula_unit": 0.15}, "without_it_on_the_same_k_points": {"net_spin_moment_μB_per_formula_unit": 0.48}}, "ground_state": {"method": "r²SCAN+rVV10", "program": "dft", "energy_above_hull_meV_per_atom": 0}, "notes_on_the_results": {"notes": ["By their coarse meshes of k-points, the list's energies can be several meV off.", "The polarisation is averaged over about 0.1 eV, and is negative since it favours the minority spin.", "The crystal's relaxation began in space group Cm with 7 atoms in the primitive cell, and didn't keep that symmetry.", "The magnetic order is undecided, since the runs disagree on how the lowest states rank. The values are for one of them.", "No state is clearly lower than this one, of those found from 17 collinear starts. The list's distances and energies, per magnetic atom, are from rougher runs with fewer k-points, on one structure from earlier in the search, far from the final one. With the two compared states relaxed and with the full k-points, the lowest of them no longer lies lower. One rougher run, whose opposed spins are slight within the atomic spheres, ended 2.6 meV per magnetic atom above parallel spins, and isn't counted among the other states. The atoms that count as magnetic here are all of the Ag and half of the Os."]}}